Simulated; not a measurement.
{"material": "R-3m HgIn(11-20) on F-43m CdS(100)", "family": "metals on semiconductors and insulators", "design": {"substrate": "CdS F-43m", "film": "HgIn", "fit": 1}, "method": "One abrupt interface between two stoichiometric slabs in vacuum, at 0 K, with the film strained to the substrate. Indices are on the axes of each space group's standard setting. Each crystal was relaxed beforehand in r²SCAN+rVV10 in VASP. The learned potential PET-MAD ranked its faces and endings, and with D3 chose the arrangement, and but for magnetic metals and some other magnets set the film's thinning and inner displacements and each slab's far face, which DFT holds as they are. r²SCAN+rVV10 in our DFT code (PAW, 480 eV, dipole correction) relaxed up to 6 Å on each side of the interface, and the same atoms of each slab alone, for up to three pairs of endings. The values are those of the pair with the highest work of separation less the cost of its two cuts, which is the potential's less what the bare slabs gain in DFT. Band edges are those of the unstrained bulk crystals in HSE06, plus any spin–orbit shift from r²SCAN in VASP, lined up by the atoms' potentials in each slab's middle, and followed to the interface along any field there.", "check_against_measurements": {"summary": "The barriers were compared with published measurements on 249 pairs, whatever face was measured and with a pair's two barriers related by its measured gap, and were 0.45 eV off for electrons and 0.53 for holes (root mean square), with the largest misses on wide gaps. Their differences between two substrates under one metal beat predicting none, though for electrons only narrowly without the gaps of over 5 eV, but those between two metals on one substrate didn't: they were 0.44 eV off against 0.38, though 70% of those measured at 0.2 eV or more had the right sign. The works were compared with those of 62 pairs, mostly from liquid drops on ceramics or glass and then raised by 28% (the median by which the solid metals' calculated surface energies exceed their liquids' measured surface tensions), and were 0.76 J/m² too high on average, most of all on nitrides, SiC and diamond, and their differences were worse than predicting none (1.04 against 0.54 J/m²). The dipole is unchecked. Where two metals' barriers were calculated to differ by 0.65 eV or more, the measured difference was typically a third of that, so a ranking of metals is the calculation's, and may not hold in real contacts. The 25 electron barriers that were calculated at 0.6 eV or less, with 1.5 eV or more for holes, were 0.5 eV too low on average. About a fifth of the library was added after this comparison: most of its magnets, ordered alloys and semimetals, every crystal of over 24 atoms, and those with Pr, Nd or a noble gas. Eleven electron barriers with those metals, seven of them Cr's, were then 0.77 eV off, or 0.43 without Cr on BN, which was 2.2 eV too low. Three more were stopped unfinished.", "properties": {"electron barrier": {"bar": "missed, with an error in a change of substrate of 0.63 eV, against a bar of 0.40 and 1.31 for predicting no change", "least_change_taken_as_resolved": "0.65 eV"}, "hole barrier": {"bar": "missed, with an error in a change of substrate of 0.80 eV, against a bar of 0.40 and 1.71 for predicting no change", "least_change_taken_as_resolved": "0.8 eV"}}, "failed": {"a barrier's change between two metals on one substrate": "an error of 0.44 eV, against a bar of 0.40 and 0.38 for predicting no change", "work of separation": "an error in a change of 1.04 J/m², against a bar of 0.45 and 0.54 for predicting no change"}}, "known_limit": "Against measurements of liquid metals on crystals with a gap, this method's works of separation did worse than predicting no change. They are those of ideal, clean faces, and can be many times the measured ones, above all on diamond, SiC and nitrides. Our DFT code often warns that a k-mesh, which is shifted off Γ, lacks the crystal's symmetry. For 107 bulk crystals with that warning, the HSE06 gaps were within 0.1 eV of VASP's. Its effect on the slabs is untested.", "warnings": ["Nothing tests how far the two crystals would react in time, or whether this interface could be grown. Other faces, endings or oxygen contents can give very different values."], "caution": "Some of these results are doubtful; see the notes after them.", "substrate": {"formula": "CdS", "space_group": "F-43m", "lattice_lengths_A": [5.862, 5.862, 5.862], "face": "(100)", "cells_in_the_ending": 2, "outer_planes_before_relaxing": "Cd, S₂ at 1.5 Å, Cd₂ at 2.9 Å", "on_the_relaxed_bare_face": "each element's outermost atom lies at a depth of 0.0 Å for Cd and 0.2 Å for S", "hse06_gap_eV": 2.11, "r2scan_rvv10_gap_without_spin_orbit_coupling_eV": 1.5, "spin_orbit_coupling_included": true, "bare_ionisation_energy_eV": 6.21, "bare_electron_affinity_eV": 4.1}, "film": {"formula": "HgIn", "space_group": "R-3m", "lattice_lengths_A": [3.67, 3.67, 12.975], "face": "(11-20)", "cells_in_the_ending": 1, "outer_planes_before_relaxing": "HgIn, HgIn at 1.8 Å", "on_the_relaxed_bare_face": "each element's outermost atom lies at a depth of 0.0 Å for In and 0.4 Å for Hg", "note": "The lattice lengths are the unstrained crystal's, and the bare levels the strained film's.", "bare_work_function_eV": 4.1}, "fit": "4 cells of HgIn(11-20) on 6 of CdS(100), with [2-201] along [001], in 103.1 Å² and 152 atoms; the film is strained by −2.2% and −4.2% in the plane and +5.4% along its normal", "values": {"electron_barrier_eV": 0.23, "hole_barrier_eV": 1.88, "work_of_separation_J_per_m2": 0.91, "shortest_distance_across_A": 2.59, "interface_dipole_eV": -0.24}, "standard_errors": {"electron_barrier_eV": 0.2, "hole_barrier_eV": 0.2, "interface_dipole_eV": 0.2}, "definitions": {"electron_barrier_eV": "The substrate's conduction edge less the Fermi level.", "hole_barrier_eV": "The Fermi level less the substrate's valence edge.", "work_of_separation_J_per_m2": "The energy to part the interface into two relaxed slabs, with the film still strained.", "shortest_distance_across_A": "The shortest distance between an atom of the substrate and one of the film.", "interface_dipole_eV": "How far joining raises the film's levels against the substrate's, from where a common vacuum level puts them.", "standard_errors": "Rough allowances for tied endings, a field in a slab, charge in r²SCAN's bands or a semimetal's gap on the k-mesh. They aren't statistical, and leave out the method's own error."}, "search": ["the learned potential PET-MAD, with D3's dispersion, relaxed 32 placings of 2 pairs of endings, and has a work of separation of 0.86 J/m² for this one", "CdS(100) is made neutral by a partly filled outer plane, and ends, before relaxing and in 2 cells of its face, in Cd, S₂ at 1.5 Å, Cd₂ at 2.9 Å", "HgIn ends, before relaxing and in one cell of its face, in HgIn, HgIn at 1.8 Å"], "other_endings": ["in the same DFT with CdS ending in S, Cd₂ at 1.5 Å, S₂ at 2.9 Å, which ranks 0.21 J/m² behind: electron barrier 0.38 eV, hole barrier 1.73 eV, dipole −1.98 eV and work of separation 1.00 J/m², with a bare ionisation energy of 7.82 eV for CdS and In–S nearest across (its joined cell's furthest atom, of Hg, moved 2.03 Å; less sure, for a rearranged joined cell, a rearranged bare slab and a slab that may have changed form)"], "bonding": "shortest distance across 2.59 Å (In–S, the film's atom first); contacts within 1.17 times their covalent radii and 0.7 Å of both atoms' shortest: In–S 5.8 per nm² at 2.59–2.68 Å, Hg–Cd 5.8 per nm² at 2.83–2.93 Å, In–Cd 2.9 per nm² at 2.94–3.16 Å", "structure": {"cell_A": [[4.145, 4.145, 0.0], [-12.435, 12.435, 0.0], [0.0, 0.0, 50.4]], "symbols": "Cd S S Cd Cd S S Cd Cd S S Cd Cd S S Cd Cd S S Cd Cd S S Cd Cd S S Cd Cd S S Cd Cd S S Cd Cd S S Cd Cd S S Cd Cd S S Cd Cd S S Cd Cd S S Cd Cd S S Cd Cd S S Cd Cd S S Cd Cd S S Cd Cd S S Cd Cd S S Cd Cd S S Cd Cd S S Cd Cd S S Cd Cd S S Cd Hg In Hg In Hg In Hg In Hg In Hg In Hg In Hg In Hg In Hg In Hg In Hg In Hg In Hg In Hg In Hg In Hg In Hg In Hg In Hg In Hg In Hg In Hg In Hg In Hg In Hg In Hg In Hg In", "substrate_atoms": 96, "positions_from_the_learned_potential_A": [[0.0, 8.28, 7.62], [1.82, 4.14, 7.82], [-1.82, 4.14, 7.82], [-10.36, 14.5, 9.31], [2.07, 6.22, 9.31], [0.0, 2.06, 10.79], [-0.0, 6.23, 10.79], [-0.0, 0.0, 12.24], [-0.0, 4.15, 12.24], [2.07, 4.15, 13.71], [-2.07, 4.15, 13.71], [-2.07, 6.22, 15.18], [-2.07, 2.07, 15.18], [-0.0, 2.07, 16.64], [-0.0, 6.22, 16.64], [-4.15, 4.15, 18.11], [-0.0, 4.15, 18.11], [2.07, 4.15, 19.57], [-2.07, 4.15, 19.57], [2.07, 2.07, 21.04], [-2.07, 2.07, 21.04], [-0.0, 2.07, 22.5], [-0.0, 6.22, 22.5], [-4.15, 4.15, 23.97], [-0.0, 4.15, 23.97], [2.07, 4.13, 25.41], [-2.07, 4.14, 25.41], [-2.06, 6.2, 26.84], [2.08, 6.21, 26.82], [-0.02, 2.02, 28.31], [0.03, 6.25, 28.3], [0.01, 4.14, 29.76], [-4.14, 12.43, 7.62], [-2.32, 8.29, 7.82], [-5.96, 8.29, 7.82], [-2.07, 6.21, 9.31], [-2.07, 10.36, 9.31], [-4.14, 6.21, 10.79], [-4.15, 10.38, 10.79], [-4.15, 4.15, 12.24], [-4.15, 8.29, 12.24], [-2.07, 8.29, 13.71], [-6.22, 8.29, 13.71], [-6.22, 10.36, 15.18], [-6.22, 6.22, 15.18], [-4.15, 6.22, 16.64], [-4.15, 10.36, 16.64], [-8.29, 8.29, 18.11], [-4.15, 8.29, 18.11], [-2.07, 8.29, 19.57], [-6.22, 8.29, 19.57], [-2.07, 6.22, 21.04], [-6.22, 6.22, 21.04], [-4.15, 6.22, 22.5], [-4.15, 10.36, 22.5], [-8.29, 8.29, 23.97], [-4.15, 8.29, 23.97], [-2.08, 8.32, 25.46], [-6.21, 8.33, 25.45], [-6.2, 10.38, 26.92], [-6.19, 6.27, 26.9], [-4.1, 6.18, 28.38], [-4.12, 10.42, 28.43], [-3.48, 8.29, 29.76], [-8.29, 16.57, 7.62], [-6.47, 12.43, 7.82], [-10.11, 12.43, 7.82], [-6.22, 10.36, 9.31], [-6.22, 14.51, 9.31], [-8.29, 10.35, 10.79], [-8.29, 14.52, 10.79], [-8.29, 8.29, 12.24], [-8.29, 12.44, 12.24], [-6.22, 12.44, 13.71], [-10.36, 12.44, 13.71], [-10.36, 14.51, 15.18], [-10.36, 10.36, 15.18], [-8.29, 10.36, 16.64], [-8.29, 14.51, 16.64], [-8.29, 16.58, 18.11], [-8.29, 12.44, 18.11], [-6.22, 12.44, 19.57], [-10.36, 12.44, 19.57], [-6.22, 10.36, 21.04], [-10.36, 10.36, 21.04], [-8.29, 10.36, 22.5], [-8.29, 14.51, 22.5], [-8.29, 16.58, 23.97], [-8.29, 12.44, 23.97], [-6.22, 12.42, 25.45], [-10.36, 12.41, 25.46], [2.07, 2.08, 26.86], [-6.27, 14.47, 26.91], [-8.31, 10.37, 28.37], [-8.34, 14.54, 28.43], [-9.02, 12.45, 29.83], [-7.41, 12.07, 42.78], [-9.49, 10.0, 42.56], [-10.52, 12.07, 40.75], [-8.44, 14.15, 40.71], [-7.42, 12.07, 38.83], [-9.49, 9.99, 38.84], [-10.51, 12.08, 36.95], [-8.44, 14.15, 36.95], [-7.17, 12.17, 35.03], [-9.3, 10.12, 35.09], [-10.19, 11.51, 32.31], [-8.42, 14.09, 33.12], [-6.57, 12.61, 31.31], [-8.23, 8.36, 29.96], [2.95, 3.78, 42.78], [0.87, 1.71, 42.56], [-0.15, 3.78, 40.75], [1.92, 5.86, 40.71], [2.95, 3.78, 38.83], [0.88, 1.7, 38.84], [-0.15, 3.79, 36.95], [1.93, 5.86, 36.95], [2.87, 3.87, 34.95], [-11.09, 13.52, 34.47], [-0.1, 3.76, 34.05], [-0.84, 1.55, 32.24], [2.03, 3.0, 31.4], [-12.0, 12.45, 30.0], [-3.27, 3.78, 42.78], [-1.2, 5.85, 42.56], [-2.23, 7.93, 40.75], [-4.3, 5.86, 40.71], [-3.27, 3.78, 38.83], [-1.2, 5.85, 38.84], [-2.22, 7.93, 36.95], [-4.29, 5.86, 36.95], [-3.16, 3.67, 34.97], [-1.6, 6.37, 34.55], [-2.59, 8.47, 32.47], [-4.32, 5.91, 33.17], [-2.26, 4.64, 31.39], [0.33, 6.12, 32.17], [-5.34, 7.92, 42.78], [-3.27, 10.0, 42.56], [-4.3, 12.07, 40.75], [-6.37, 10.0, 40.71], [-5.34, 7.92, 38.83], [-3.27, 9.99, 38.84], [-4.29, 12.08, 36.95], [-6.36, 10.0, 36.95], [-5.31, 8.38, 34.75], [-2.83, 10.13, 35.11], [-4.72, 11.1, 33.12], [-7.56, 9.96, 32.61], [-5.8, 7.77, 31.42], [-0.58, 8.27, 29.93]], "relaxed_positions_A": [[0.0, 8.28, 7.62], [1.82, 4.14, 7.82], [-1.82, 4.14, 7.82], [-10.36, 14.5, 9.31], [2.07, 6.22, 9.31], [0.0, 2.06, 10.79], [-0.0, 6.23, 10.79], [0.0, 0.0, 12.24], [0.0, 4.15, 12.24], [2.07, 4.15, 13.71], [-2.07, 4.15, 13.71], [-2.07, 6.22, 15.18], [-2.07, 2.07, 15.18], [0.0, 2.07, 16.64], [0.0, 6.22, 16.64], [-4.15, 4.15, 18.11], [0.0, 4.15, 18.11], [2.07, 4.15, 19.57], [-2.07, 4.15, 19.57], [2.07, 2.07, 21.04], [-2.07, 2.07, 21.04], [0.0, 2.07, 22.5], [0.0, 6.22, 22.5], [-4.15, 4.15, 23.97], [0.0, 4.15, 23.97], [2.07, 4.13, 25.4], [-2.07, 4.14, 25.4], [-2.06, 6.19, 26.87], [2.07, 6.21, 26.84], [-0.01, 1.98, 28.29], [0.03, 6.22, 28.31], [-0.02, 4.08, 29.76], [-4.14, 12.43, 7.62], [-2.32, 8.29, 7.82], [-5.96, 8.29, 7.82], [-2.07, 6.21, 9.31], [-2.07, 10.36, 9.31], [-4.14, 6.21, 10.79], [-4.15, 10.38, 10.79], [-4.15, 4.15, 12.24], [-4.15, 8.29, 12.24], [-2.07, 8.29, 13.71], [-6.22, 8.29, 13.71], [-6.22, 10.36, 15.18], [-6.22, 6.22, 15.18], [-4.15, 6.22, 16.64], [-4.15, 10.36, 16.64], [-8.29, 8.29, 18.11], [-4.15, 8.29, 18.11], [-2.07, 8.29, 19.57], [-6.22, 8.29, 19.57], [-2.07, 6.22, 21.04], [-6.22, 6.22, 21.04], [-4.15, 6.22, 22.5], [-4.15, 10.36, 22.5], [-8.29, 8.29, 23.97], [-4.15, 8.29, 23.97], [-2.08, 8.3, 25.44], [-6.22, 8.32, 25.44], [-6.21, 10.38, 26.92], [-6.19, 6.25, 26.89], [-4.12, 6.15, 28.37], [-4.12, 10.37, 28.39], [-3.51, 8.24, 29.78], [-8.29, 16.57, 7.62], [-6.47, 12.43, 7.82], [-10.11, 12.43, 7.82], [-6.22, 10.36, 9.31], [-6.22, 14.51, 9.31], [-8.29, 10.35, 10.79], [-8.29, 14.52, 10.79], [-8.29, 8.29, 12.24], [-8.29, 12.44, 12.24], [-6.22, 12.44, 13.71], [-10.36, 12.44, 13.71], [-10.36, 14.51, 15.18], [-10.36, 10.36, 15.18], [-8.29, 10.36, 16.64], [-8.29, 14.51, 16.64], [-8.29, 16.58, 18.11], [-8.29, 12.44, 18.11], [-6.22, 12.44, 19.57], [-10.36, 12.44, 19.57], [-6.22, 10.36, 21.04], [-10.36, 10.36, 21.04], [-8.29, 10.36, 22.5], [-8.29, 14.51, 22.5], [-8.29, 16.58, 23.97], [-8.29, 12.44, 23.97], [-6.22, 12.42, 25.43], [-10.36, 12.4, 25.44], [2.09, 2.07, 26.86], [-6.24, 14.46, 26.92], [-8.29, 10.37, 28.38], [-8.32, 14.51, 28.4], [-9.03, 12.44, 29.86], [-7.4, 12.06, 42.81], [-9.48, 9.99, 42.58], [-10.5, 12.06, 40.77], [-8.43, 14.14, 40.73], [-7.4, 12.06, 38.86], [-9.47, 9.98, 38.86], [-10.5, 12.07, 36.97], [-8.42, 14.14, 36.97], [-7.24, 12.14, 35.06], [-9.36, 10.06, 35.11], [-10.16, 11.5, 32.4], [-8.44, 14.06, 33.08], [-6.53, 12.7, 31.28], [-8.21, 8.3, 29.95], [2.96, 3.77, 42.81], [0.88, 1.7, 42.58], [-0.14, 3.77, 40.77], [1.93, 5.85, 40.73], [2.96, 3.77, 38.86], [0.89, 1.69, 38.86], [-0.13, 3.78, 36.97], [1.94, 5.85, 36.97], [2.85, 3.8, 34.94], [-11.17, 13.52, 34.51], [-0.1, 3.83, 34.04], [-0.82, 1.6, 32.19], [2.01, 2.97, 31.42], [-11.99, 12.41, 30.0], [-3.26, 3.77, 42.81], [-1.19, 5.84, 42.58], [-2.21, 7.92, 40.77], [-4.29, 5.85, 40.73], [-3.26, 3.77, 38.86], [-1.18, 5.84, 38.86], [-2.21, 7.92, 36.97], [-4.28, 5.85, 36.97], [-3.11, 3.69, 34.95], [-1.59, 6.46, 34.5], [-2.68, 8.56, 32.49], [-4.34, 5.9, 33.15], [-2.24, 4.77, 31.38], [0.38, 6.15, 32.12], [-5.33, 7.91, 42.81], [-3.26, 9.99, 42.58], [-4.29, 12.06, 40.77], [-6.36, 9.99, 40.73], [-5.33, 7.91, 38.86], [-3.26, 9.98, 38.86], [-4.28, 12.07, 36.97], [-6.35, 9.99, 36.97], [-5.35, 8.36, 34.77], [-2.92, 10.11, 35.16], [-4.61, 11.29, 33.1], [-7.44, 10.08, 32.7], [-5.82, 7.82, 31.48], [-0.58, 8.24, 29.95]], "largest_force_eV_per_A": 0.03}, "notes_on_the_results": {"warnings": ["CdS's bare levels, and so the dipole, are those of its partly filled plane, and may be far from a real surface's. So may the line-up, where the crystals hardly bond.", "The Fermi level has reached r²SCAN's own conduction band, whose carriers hold it back, so the barriers are less sure. The edges are read just behind the relaxed atoms.", "The joined cell has rearranged, moving an atom of In in HgIn by 3.4 Å, and another search could end elsewhere.", "The crystals have begun to react or mix, and the values include that. These atoms have lost at least half of their shortest bonds to their own crystal, and are bonded to the other: 1 In of HgIn (from Hg to S).", "Alone, the slab of CdS has rearranged, moving an atom of Cd by 1.2 Å. Its bare levels are that slab's, and the work is measured against it.", "Alone, the slab of HgIn has rearranged, moving an atom of In by 3.2 Å. Its bare levels are that slab's, and the work is measured against it.", "In the joined cell, through much of the slab of HgIn, some distances between neighbours have changed by about 0.6 Å beyond any strain, so it may no longer have the structure that is named."]}, "run_times": ["structure search with the learned potential PET-MAD and D3 (152 atoms): 295 s on 16 vCPUs (Intel Xeon).", "r²SCAN+rVV10 potentials and edges of a bulk crystal in our DFT code (2 atoms): 13 s on 16 vCPUs (Intel Xeon).", "HSE06 band edges of a bulk crystal in our DFT code (2 atoms): 7 s on 16 vCPUs (Intel Xeon).", "r²SCAN+rVV10 relaxation of a slab in our DFT code, 5 runs (56 to 152 atoms): 170 to 1,352 s each on 16 vCPUs (Intel Xeon).", "r²SCAN+rVV10 single point of a slab in our DFT code, 2 runs (152 atoms): 167 to 200 s each on 60 vCPUs (AMD EPYC, Intel Xeon).", "r²SCAN+rVV10 single point of a slab in our DFT code, 3 runs (56 to 96 atoms): 103 to 291 s each on 16 vCPUs (Intel Xeon)."]}